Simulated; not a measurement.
{"series": "Adsorption of the compounds MF4 on bare NiSi(010), in the setting Pnma, whose b is the shortest axis", "what_changes": "the central atom M", "about": "These values are gathered from the members' own records, and the series may have further members that aren't given here. A pair of members is compared in the methods that have both. The methods disagree on it if two put it in opposite orders, each by more than any stated margin, and it's otherwise too close to tell if one is within that margin. Signs are counted likewise. A percentage is null where the mean size is within the margin. Agreement between methods doesn't show that they're right.", "quantities": [{"quantity": "adsorption energy, in eV", "methods_and_checks": ["Plane-wave PAW DFT, with one adsorbate in a periodic slab's cell. A learned potential proposed the poses, r²SCAN+rVV10 relaxed the best, and the other functionals took its lowest structure, which they relaxed again on metals and left as it was elsewhere, so another form may be lower in them. Each value is for the lowest structure found in which the adsorbate stays whole, counted from the clean slab and the free adsorbate, and is negative for binding. A member that reacted in every start, or in effect in its lowest structure, is missing. Reactions weren't searched for and no barrier was calculated, so a member with no remark on a lower product may be only metastable too. Members can also differ in their cell, as each one's coverage shows, and unlike surfaces in their slab's thickness and in how fully they're ended."], "members": [{"member": "CF4", "note": "0.9 per nm²; no bond to the surface; counted from a metastable form of the clean slab; its class is unchecked against measurements", "r²SCAN+rVV10": -0.21, "rev-vdW-DF2": -0.14, "vdW-DF2": -0.16}, {"member": "SiF4", "note": "0.9 per nm²; no bond to the surface; counted from a metastable form of the clean slab; the search also met a lower product of a reaction, at -1.39 eV in r²SCAN+rVV10; its class is unchecked against measurements", "r²SCAN+rVV10": -0.28, "rev-vdW-DF2": -0.2, "vdW-DF2": -0.21}, {"member": "SF4", "note": "0.9 per nm²; F bonded to the surface's Ni at 2.06 Å; counted from a metastable form of the clean slab; the search also met a lower product of a reaction, at -5.68 eV in r²SCAN+rVV10; its class is unchecked against measurements", "r²SCAN+rVV10": -1.37, "rev-vdW-DF2": -1.1, "vdW-DF2": -0.81}, {"member": "TiF4", "note": "0.9 per nm²; Ti bonded to the surface's Si at 2.56 Å, with 2 Ti–F bonds much stretched; counted from a metastable form of the clean slab; its class is unchecked against measurements; its own record has a doubt", "r²SCAN+rVV10": -1.8, "rev-vdW-DF2": -1.15, "vdW-DF2": -0.56}], "agreement": {"margin": 0.05, "all methods": {"on_each_member's_sign": {"agree": 4, "disagree": 0}, "on_each_pair's_order": {"agree": 4, "disagree": 1, "too_close_to_tell": 1}}, "rev-vdW-DF2 against r²SCAN+rVV10": {"on_each_member's_sign": {"agree": 4, "disagree": 0}, "on_each_pair's_order": {"agree": 5, "disagree": 0, "too_close_to_tell": 1}, "mean_difference": 0.268, "mean_absolute_difference_as_percent_of_the_mean_size": 29.2, "mean_absolute_difference_in_changes_between_members_as_percent_of_their_mean_size": 32.9}, "vdW-DF2 against r²SCAN+rVV10": {"on_each_member's_sign": {"agree": 4, "disagree": 0}, "on_each_pair's_order": {"agree": 4, "disagree": 1, "too_close_to_tell": 1}, "mean_difference": 0.48, "mean_absolute_difference_as_percent_of_the_mean_size": 52.5, "mean_absolute_difference_in_changes_between_members_as_percent_of_their_mean_size": 69.3}}}]}